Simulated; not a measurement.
{"material": "I-42d CuGaSe₂(110) on P4/nmm SnO(001)", "family": "junctions of semiconductors and insulators", "design": {"substrate": "SnO", "film": "CuGaSe2", "fit": 1}, "method": "One abrupt interface between two stoichiometric slabs in vacuum, at 0 K, with the film strained to the substrate. Indices are on the axes of each space group's standard setting. Each crystal was relaxed beforehand in r²SCAN+rVV10 in VASP. The learned potential PET-MAD ranked its faces and endings, and with D3 chose the arrangement, and but for magnetic metals and some other magnets set the film's thinning and inner displacements and each slab's far face, which DFT holds as they are. r²SCAN+rVV10 in our DFT code (PAW, 480 eV, dipole correction) relaxed up to 6 Å on each side of the interface, and the same atoms of each slab alone, for up to three pairs of endings. The values are those of the pair with the highest work of separation less the cost of its two cuts, which is the potential's less what the bare slabs gain in DFT. Band edges are those of the unstrained bulk crystals in HSE06, plus any spin–orbit shift from r²SCAN in VASP, lined up by the atoms' potentials in each slab's middle, and followed to the interface along any field there.", "check_against_measurements": {"summary": "The valence offsets were compared with published measurements on 103 pairs, whatever face was measured, and the conduction offsets on 40, many of them derived from measured gaps. They were 0.91 and 0.93 eV off (root mean square). Half of the valence offsets were within 0.38 eV, but 19 missed by over 1 eV, and the worst by 3.9 eV. Sorted afterwards, those with a face that is said to be made neutral by a partly filled plane, or with a warning of a field, did no better than predicting no change, and those with a gap of over 6 eV were about 1.2 eV off. The work and the dipole are unchecked. About a fifth of the library was added after this comparison: most of its magnets, ordered alloys and semimetals, every crystal of over 24 atoms, and those with Pr, Nd or a noble gas.", "properties": {"valence offset": {"bar": "missed, with a mean error in a change of 0.92 eV, against a bar of 0.35 and 1.76 for predicting no change", "least_change_taken_as_resolved": "0.95 eV"}, "conduction offset": {"bar": "missed, with a mean error in a change of 0.70 eV, against a bar of 0.35 and 1.42 for predicting no change", "least_change_taken_as_resolved": "0.95 eV"}}}, "known_limit": "Our DFT code often warns that a k-mesh, which is shifted off Γ, lacks the crystal's symmetry. For 107 bulk crystals with that warning, the HSE06 gaps were within 0.1 eV of VASP's. Its effect on the slabs is untested.", "warnings": ["Nothing tests how far the two crystals would react in time, or whether this interface could be grown. Other faces, endings or oxygen contents can give very different values."], "caution": "Some of these results are doubtful; see the notes after them.", "substrate": {"formula": "SnO", "space_group": "P4/nmm", "lattice_lengths_A": [3.797, 3.797, 4.771], "face": "(001)", "cells_in_the_ending": 1, "outer_planes_before_relaxing": "Sn, O₂ at 1.2 Å, Sn at 2.3 Å", "on_the_relaxed_bare_face": "each element's outermost atom lies at a depth of 0.0 Å for Sn and 1.2 Å for O", "hse06_gap_eV": 0.24, "r2scan_rvv10_gap_without_spin_orbit_coupling_eV": -0.01, "spin_orbit_coupling_included": true, "bare_ionisation_energy_eV": 4.37, "bare_electron_affinity_eV": 4.13}, "film": {"formula": "CuGaSe2", "space_group": "I-42d", "lattice_lengths_A": [5.594, 5.594, 11.04], "face": "(110)", "cells_in_the_ending": 1, "outer_planes_before_relaxing": "CuGaSe₂, CuGaSe₂ at 2.0 Å", "on_the_relaxed_bare_face": "each element's outermost atom lies at a depth of 0.0 Å for Se, 1.0 Å for Ga and 1.0 Å for Cu", "note": "The lattice lengths are the unstrained crystal's, and the bare levels the strained film's.", "hse06_gap_eV": 1.36, "r2scan_rvv10_gap_without_spin_orbit_coupling_eV": 0.59, "spin_orbit_coupling_included": true, "bare_ionisation_energy_eV": 5.61, "bare_electron_affinity_eV": 4.24}, "fit": "2 cells of CuGaSe₂(110) on 6 of SnO(001), with [1-10] along [100], in 86.5 Å² and 216 atoms; the film is strained by +3.2% and −4.0% in the plane and −0.4% along its normal", "values": {"valence_offset_eV": -0.31, "conduction_offset_eV": 0.81, "work_of_separation_J_per_m2": 0.41, "shortest_distance_across_A": 2.58, "interface_dipole_eV": 0.92, "alignment": "straddling (type I), with the lower conduction edge in SnO and the higher valence edge in SnO"}, "standard_errors": {"valence_offset_eV": 0.2, "conduction_offset_eV": 0.2, "interface_dipole_eV": 0.2}, "definitions": {"valence_offset_eV": "The film's valence edge less the substrate's.", "conduction_offset_eV": "The film's conduction edge less the substrate's.", "work_of_separation_J_per_m2": "The energy to part the interface into two relaxed slabs, with the film still strained.", "shortest_distance_across_A": "The shortest distance between an atom of the substrate and one of the film.", "interface_dipole_eV": "How far joining raises the film's levels against the substrate's, from where a common vacuum level puts them.", "standard_errors": "Rough allowances for tied endings, a field in a slab, charge in r²SCAN's bands or a semimetal's gap on the k-mesh. They aren't statistical, and leave out the method's own error."}, "search": ["the learned potential PET-MAD, with D3's dispersion, relaxed 32 placings, and has a work of separation of 0.44 J/m² for this one", "SnO ends, before relaxing and in one cell of its face, in Sn, O₂ at 1.2 Å, Sn at 2.3 Å", "CuGaSe₂ ends, before relaxing and in one cell of its face, in CuGaSe₂, CuGaSe₂ at 2.0 Å"], "other_endings": [], "bonding": "shortest distance across 2.58 Å (Cu–Sn, the film's atom first); contacts within 1.17 times their covalent radii and 0.7 Å of both atoms' shortest: Cu–Sn 2.3 per nm² at 2.58–2.59 Å, Ga–Sn 2.3 per nm² at 2.71–2.81 Å", "structure": {"cell_A": [[7.594, 0.0, 0.0], [0.0, 11.392, 0.0], [0.0, 0.0, 60.48]], "symbols": "Sn O O Sn Sn O O Sn Sn O O Sn Sn O O Sn Sn O O Sn Sn O O Sn Sn O O Sn Sn O O Sn Sn O O Sn Sn O O Sn Sn O O Sn Sn O O Sn Sn O O Sn Sn O O Sn Sn O O Sn Sn O O Sn Sn O O Sn Sn O O Sn Sn O O Sn Sn O O Sn Sn O O Sn Sn O O Sn Sn O O Sn Sn O O Sn Sn O O Sn Sn O O Sn Sn O O Sn Sn O O Sn Sn O O Sn Sn O O Sn Se Cu Ga Se Se Cu Ga Se Se Cu Ga Se Se Cu Ga Se Se Cu Ga Se Se Cu Ga Se Se Cu Ga Se Se Cu Ga Se Se Cu Ga Se Se Cu Ga Se Se Cu Ga Se Se Cu Ga Se Se Cu Ga Se Se Cu Ga Se Se Cu Ga Se Se Cu Ga Se Se Cu Ga Se Se Cu Ga Se Se Cu Ga Se Se Cu Ga Se Se Cu Ga Se Se Cu Ga Se Se Cu Ga Se Se Cu Ga Se", "substrate_atoms": 120, "positions_from_the_learned_potential_A": [[7.59, 1.9, 7.2], [7.59, 0.0, 8.36], [1.89, 1.9, 8.36], [1.89, 0.0, 9.51], [0.0, 1.9, 12.1], [0.0, 0.0, 13.25], [1.9, 1.9, 13.25], [1.9, 0.0, 14.41], [0.0, 1.9, 16.87], [0.0, 0.0, 18.02], [1.9, 1.9, 18.02], [1.9, 0.0, 19.18], [0.0, 1.9, 21.64], [0.0, 0.0, 22.79], [1.9, 1.9, 22.79], [1.9, 0.0, 23.95], [0.0, 1.94, 26.73], [0.01, 11.34, 27.61], [1.91, 1.91, 27.88], [1.9, 11.27, 28.83], [7.59, 5.7, 7.2], [7.59, 3.8, 8.36], [1.89, 5.7, 8.36], [1.89, 3.8, 9.51], [0.0, 5.7, 12.1], [0.0, 3.8, 13.25], [1.9, 5.7, 13.25], [1.9, 3.8, 14.41], [0.0, 5.7, 16.87], [0.0, 3.8, 18.02], [1.9, 5.7, 18.02], [1.9, 3.8, 19.18], [0.0, 5.7, 21.64], [0.0, 3.8, 22.79], [1.9, 5.7, 22.79], [1.9, 3.8, 23.95], [7.59, 5.63, 26.77], [7.58, 3.81, 28.05], [1.9, 5.71, 27.95], [1.91, 3.76, 29.13], [7.59, 9.5, 7.2], [7.59, 7.6, 8.36], [1.89, 9.5, 8.36], [1.89, 7.6, 9.51], [0.0, 9.49, 12.1], [0.0, 7.59, 13.25], [1.9, 9.49, 13.25], [1.9, 7.59, 14.41], [0.0, 9.49, 16.87], [0.0, 7.59, 18.02], [1.9, 9.49, 18.02], [1.9, 7.59, 19.18], [0.0, 9.49, 21.64], [0.0, 7.59, 22.79], [1.9, 9.49, 22.79], [1.9, 7.59, 23.95], [7.59, 9.53, 26.34], [0.01, 7.62, 27.68], [1.9, 9.45, 27.43], [1.89, 7.76, 28.68], [3.79, 1.9, 7.2], [3.79, 0.0, 8.36], [5.69, 1.9, 8.36], [5.69, 0.0, 9.51], [3.8, 1.9, 12.1], [3.8, 0.0, 13.25], [5.7, 1.9, 13.25], [5.7, 0.0, 14.41], [3.8, 1.9, 16.87], [3.8, 0.0, 18.02], [5.7, 1.9, 18.02], [5.7, 0.0, 19.18], [3.8, 1.9, 21.64], [3.8, 0.0, 22.79], [5.7, 1.9, 22.79], [5.7, 0.0, 23.95], [3.81, 1.93, 26.71], [3.8, 11.35, 27.59], [5.69, 1.91, 27.93], [5.71, 11.24, 28.87], [3.79, 5.7, 7.2], [3.79, 3.8, 8.36], [5.69, 5.7, 8.36], [5.69, 3.8, 9.51], [3.8, 5.7, 12.1], [3.8, 3.8, 13.25], [5.7, 5.7, 13.25], [5.7, 3.8, 14.41], [3.8, 5.7, 16.87], [3.8, 3.8, 18.02], [5.7, 5.7, 18.02], [5.7, 3.8, 19.18], [3.8, 5.7, 21.64], [3.8, 3.8, 22.79], [5.7, 5.7, 22.79], [5.7, 3.8, 23.95], [3.81, 5.65, 26.77], [3.82, 3.81, 28.02], [5.7, 5.71, 27.98], [5.69, 3.79, 29.05], [3.79, 9.5, 7.2], [3.79, 7.6, 8.36], [5.69, 9.5, 8.36], [5.69, 7.6, 9.51], [3.8, 9.49, 12.1], [3.8, 7.59, 13.25], [5.7, 9.49, 13.25], [5.7, 7.59, 14.41], [3.8, 9.49, 16.87], [3.8, 7.59, 18.02], [5.7, 9.49, 18.02], [5.7, 7.59, 19.18], [3.8, 9.49, 21.64], [3.8, 7.59, 22.79], [5.7, 9.49, 22.79], [5.7, 7.59, 23.95], [3.81, 9.54, 26.35], [3.8, 7.63, 27.72], [5.7, 9.44, 27.38], [5.7, 7.81, 28.79], [5.72, 9.37, 52.91], [7.55, 4.83, 52.29], [3.96, 4.74, 52.32], [5.77, 3.74, 53.28], [3.9, 1.0, 50.91], [5.7, 2.69, 51.15], [5.68, 8.02, 50.93], [7.5, 0.97, 50.93], [5.72, 3.8, 49.0], [3.82, 5.26, 48.99], [0.06, 5.24, 48.97], [5.75, 9.45, 48.95], [0.06, 0.93, 47.02], [5.73, 8.1, 47.0], [5.73, 2.38, 47.0], [3.8, 0.93, 46.99], [5.7, 9.47, 45.05], [0.03, 5.25, 45.03], [3.83, 5.23, 45.03], [5.76, 3.78, 45.02], [3.86, 0.93, 43.08], [5.73, 2.4, 43.06], [5.73, 8.07, 43.06], [0.01, 0.93, 43.05], [5.7, 3.78, 41.11], [3.83, 5.25, 41.09], [0.03, 5.23, 41.09], [5.76, 9.47, 41.08], [0.06, 0.93, 39.14], [5.73, 8.1, 39.12], [5.73, 2.38, 39.12], [3.8, 0.93, 39.11], [5.7, 9.47, 37.17], [0.03, 5.25, 37.15], [3.83, 5.23, 37.15], [5.76, 3.78, 37.14], [3.84, 0.84, 35.16], [5.74, 2.25, 35.3], [5.73, 8.14, 35.13], [0.03, 0.83, 35.11], [5.69, 3.81, 33.5], [3.89, 5.34, 33.38], [0.03, 5.2, 33.41], [5.76, 9.46, 33.04], [0.04, 1.12, 31.15], [1.87, 2.58, 31.44], [5.79, 2.51, 31.51], [3.81, 1.17, 31.28], [1.92, 3.67, 52.91], [3.75, 10.53, 52.29], [0.16, 10.44, 52.32], [1.98, 9.43, 53.28], [0.1, 6.69, 50.91], [1.9, 8.39, 51.15], [1.89, 2.32, 50.93], [3.7, 6.67, 50.93], [1.92, 9.49, 49.0], [0.02, 10.95, 48.99], [3.86, 10.94, 48.97], [1.95, 3.76, 48.95], [3.86, 6.63, 47.02], [1.93, 2.4, 47.0], [1.93, 8.07, 47.0], [0.01, 6.62, 46.99], [1.91, 3.78, 45.05], [3.83, 10.95, 45.03], [0.03, 10.92, 45.03], [1.96, 9.47, 45.02], [0.06, 6.63, 43.08], [1.93, 8.1, 43.06], [1.93, 2.38, 43.06], [3.8, 6.62, 43.05], [1.91, 9.47, 41.11], [0.03, 10.95, 41.09], [3.83, 10.92, 41.09], [1.96, 3.78, 41.08], [3.86, 6.63, 39.14], [1.93, 2.4, 39.12], [1.93, 8.07, 39.12], [0.01, 6.62, 39.11], [1.91, 3.78, 37.17], [3.83, 10.95, 37.15], [0.03, 10.92, 37.15], [1.96, 9.47, 37.14], [0.08, 6.73, 35.26], [1.92, 8.25, 35.05], [1.94, 2.31, 35.21], [3.78, 6.74, 35.24], [1.88, 9.47, 32.99], [0.01, 11.01, 32.98], [3.82, 10.93, 33.07], [2.0, 3.86, 33.39], [3.85, 6.2, 31.21], [5.65, 7.74, 31.35], [2.03, 7.65, 31.35], [0.01, 6.34, 31.33]], "relaxed_positions_A": [[7.59, 1.9, 7.2], [7.59, 0.0, 8.36], [1.89, 1.9, 8.36], [1.89, 0.0, 9.51], [0.0, 1.9, 12.1], [0.0, 0.0, 13.25], [1.9, 1.9, 13.25], [1.9, 0.0, 14.41], [0.0, 1.9, 16.87], [0.0, 0.0, 18.02], [1.9, 1.9, 18.02], [1.9, 0.0, 19.18], [0.0, 1.9, 21.64], [0.0, 0.0, 22.79], [1.9, 1.9, 22.79], [1.9, 0.0, 23.95], [0.01, 1.93, 26.67], [0.02, 11.35, 27.56], [1.91, 1.91, 27.81], [1.91, 11.29, 28.78], [7.59, 5.7, 7.2], [7.59, 3.8, 8.36], [1.89, 5.7, 8.36], [1.89, 3.8, 9.51], [0.0, 5.7, 12.1], [0.0, 3.8, 13.25], [1.9, 5.7, 13.25], [1.9, 3.8, 14.41], [0.0, 5.7, 16.87], [0.0, 3.8, 18.02], [1.9, 5.7, 18.02], [1.9, 3.8, 19.18], [0.0, 5.7, 21.64], [0.0, 3.8, 22.79], [1.9, 5.7, 22.79], [1.9, 3.8, 23.95], [7.59, 5.63, 26.7], [7.59, 3.81, 27.97], [1.9, 5.72, 27.88], [1.91, 3.77, 29.09], [7.59, 9.5, 7.2], [7.59, 7.6, 8.36], [1.89, 9.5, 8.36], [1.89, 7.6, 9.51], [0.0, 9.49, 12.1], [0.0, 7.59, 13.25], [1.9, 9.49, 13.25], [1.9, 7.59, 14.41], [0.0, 9.49, 16.87], [0.0, 7.59, 18.02], [1.9, 9.49, 18.02], [1.9, 7.59, 19.18], [0.0, 9.49, 21.64], [0.0, 7.59, 22.79], [1.9, 9.49, 22.79], [1.9, 7.59, 23.95], [7.59, 9.53, 26.31], [0.02, 7.62, 27.62], [1.9, 9.45, 27.39], [1.9, 7.75, 28.65], [3.79, 1.9, 7.2], [3.79, 0.0, 8.36], [5.69, 1.9, 8.36], [5.69, 0.0, 9.51], [3.8, 1.9, 12.1], [3.8, 0.0, 13.25], [5.7, 1.9, 13.25], [5.7, 0.0, 14.41], [3.8, 1.9, 16.87], [3.8, 0.0, 18.02], [5.7, 1.9, 18.02], [5.7, 0.0, 19.18], [3.8, 1.9, 21.64], [3.8, 0.0, 22.79], [5.7, 1.9, 22.79], [5.7, 0.0, 23.95], [3.8, 1.93, 26.65], [3.79, 11.35, 27.53], [5.69, 1.91, 27.85], [5.71, 11.25, 28.82], [3.79, 5.7, 7.2], [3.79, 3.8, 8.36], [5.69, 5.7, 8.36], [5.69, 3.8, 9.51], [3.8, 5.7, 12.1], [3.8, 3.8, 13.25], [5.7, 5.7, 13.25], [5.7, 3.8, 14.41], [3.8, 5.7, 16.87], [3.8, 3.8, 18.02], [5.7, 5.7, 18.02], [5.7, 3.8, 19.18], [3.8, 5.7, 21.64], [3.8, 3.8, 22.79], [5.7, 5.7, 22.79], [5.7, 3.8, 23.95], [3.81, 5.65, 26.71], [3.82, 3.81, 27.95], [5.71, 5.71, 27.93], [5.69, 3.79, 28.99], [3.79, 9.5, 7.2], [3.79, 7.6, 8.36], [5.69, 9.5, 8.36], [5.69, 7.6, 9.51], [3.8, 9.49, 12.1], [3.8, 7.59, 13.25], [5.7, 9.49, 13.25], [5.7, 7.59, 14.41], [3.8, 9.49, 16.87], [3.8, 7.59, 18.02], [5.7, 9.49, 18.02], [5.7, 7.59, 19.18], [3.8, 9.49, 21.64], [3.8, 7.59, 22.79], [5.7, 9.49, 22.79], [5.7, 7.59, 23.95], [3.81, 9.53, 26.31], [3.8, 7.63, 27.67], [5.71, 9.43, 27.33], [5.71, 7.8, 28.76], [5.71, 9.37, 52.9], [7.54, 4.83, 52.27], [3.95, 4.74, 52.31], [5.77, 3.74, 53.27], [3.89, 0.99, 50.89], [5.69, 2.69, 51.13], [5.68, 8.02, 50.92], [7.49, 0.97, 50.92], [5.71, 3.79, 48.98], [3.81, 5.25, 48.98], [0.05, 5.24, 48.96], [5.74, 9.45, 48.94], [0.06, 0.93, 47.0], [5.73, 8.1, 46.99], [5.72, 2.38, 46.99], [3.8, 0.92, 46.97], [5.7, 9.47, 45.03], [0.03, 5.25, 45.02], [3.83, 5.23, 45.02], [5.75, 3.77, 45.0], [3.85, 0.93, 43.06], [5.73, 2.4, 43.05], [5.72, 8.07, 43.05], [0.0, 0.92, 43.03], [5.7, 3.77, 41.09], [3.83, 5.25, 41.07], [0.03, 5.23, 41.08], [5.75, 9.47, 41.06], [0.06, 0.93, 39.12], [5.73, 8.1, 39.11], [5.72, 2.38, 39.11], [3.8, 0.92, 39.09], [5.7, 9.47, 37.15], [0.03, 5.25, 37.13], [3.83, 5.23, 37.14], [5.75, 3.77, 37.12], [3.84, 0.84, 35.15], [5.73, 2.26, 35.27], [5.72, 8.14, 35.12], [0.02, 0.83, 35.1], [5.68, 3.82, 33.48], [3.84, 5.3, 33.35], [0.03, 5.2, 33.39], [5.75, 9.45, 33.02], [0.03, 1.11, 31.13], [1.88, 2.54, 31.37], [5.79, 2.52, 31.49], [3.81, 1.17, 31.24], [1.92, 3.67, 52.9], [3.74, 10.52, 52.27], [0.15, 10.44, 52.31], [1.97, 9.43, 53.27], [0.1, 6.69, 50.89], [1.89, 8.39, 51.13], [1.88, 2.32, 50.92], [3.69, 6.67, 50.92], [1.91, 9.49, 48.98], [0.01, 10.95, 48.98], [3.85, 10.94, 48.96], [1.95, 3.76, 48.94], [3.85, 6.62, 47.0], [1.93, 2.4, 46.99], [1.93, 8.07, 46.99], [0.0, 6.62, 46.97], [1.9, 3.77, 45.03], [3.83, 10.95, 45.02], [0.03, 10.92, 45.02], [1.95, 9.47, 45.0], [0.06, 6.62, 43.06], [1.93, 8.1, 43.05], [1.93, 2.38, 43.05], [3.8, 6.62, 43.03], [1.9, 9.47, 41.09], [0.03, 10.95, 41.07], [3.83, 10.92, 41.08], [1.95, 3.77, 41.06], [3.85, 6.62, 39.12], [1.93, 2.4, 39.11], [1.93, 8.07, 39.11], [0.0, 6.62, 39.09], [1.9, 3.77, 37.15], [3.83, 10.95, 37.13], [0.03, 10.92, 37.14], [1.95, 9.47, 37.12], [0.07, 6.72, 35.25], [1.92, 8.23, 35.05], [1.92, 2.31, 35.2], [3.78, 6.73, 35.21], [1.86, 9.47, 32.99], [-0.01, 11.0, 32.98], [3.81, 10.93, 33.07], [1.98, 3.82, 33.35], [3.86, 6.2, 31.19], [5.65, 7.75, 31.34], [2.03, 7.65, 31.35], [-0.0, 6.34, 31.31]], "largest_force_eV_per_A": 0.035}, "notes_on_the_results": {"warnings": ["r²SCAN all but closes SnO's gap, so its edges are less sure.", "In r²SCAN's narrower gaps the two crystals' bands overlap, so charge that passes between them may make the offsets too small."]}, "run_times": ["structure search with the learned potential PET-MAD and D3 (216 atoms): 593 s on 16 vCPUs (AMD EPYC).", "r²SCAN+rVV10 potentials and edges of a bulk crystal in our DFT code, 2 runs (4 to 8 atoms): 7 s each on 16 vCPUs (AMD EPYC, Intel Xeon).", "HSE06 band edges of a bulk crystal in our DFT code, 2 runs (4 to 8 atoms): 8 to 14 s each on 16 vCPUs (AMD EPYC).", "r²SCAN+rVV10 relaxation of a slab in our DFT code, 3 runs (96 to 216 atoms): 96 to 1,725 s each on 16 vCPUs (AMD EPYC).", "r²SCAN+rVV10 single point of a slab in our DFT code, 3 runs (96 to 216 atoms): 79 to 701 s each on 16 vCPUs (AMD EPYC)."]}